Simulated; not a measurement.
{"formula": "Na5CaTaP4", "space_group": "Cc", "property": "effective masses", "method": {"name": "r²SCAN without spin–orbit coupling or phonons, as the bare bands' conductivity masses, averaged over each edge's carriers at 300 K", "program": "The DFT code and BoltzTraP2 26.3.1", "known_error": "We have no test on bands as narrow as its holes', whose masses depend strongly on the functional, and whose real carriers often hop as small polarons, while in our tests the electrons' masses of 12 semiconductors were 8% off HSE06's."}, "notes": ["A carrier's mass is the harmonic mean over directions.", "The distance to the next band is the least at one k-point, among the states within 0.1 eV of the edge.", "Coordinates of k are in the reciprocal axes of the conventional cell.", "The remaining notes are on the crystal's structure and ground state.", "The gap in r²SCAN is typically 20 to 30% too narrow, by our tests."], "values": {"electron_mass_mₑ": 0.83, "electron_masses_by_direction_mₑ": {"at 8° from [101]": 0.54, "along b": 0.96, "at 6° from [10−1]": 1.4}, "electron_density_of_states_mass_mₑ": 0.83, "effective_density_of_conduction_states_at_300_K_per_cm3": 1.9e+19, "conduction_bottom_at": "Γ", "distance_to_the_next_conduction_band_eV": 0.48, "hole_mass_mₑ": 3.9, "hole_masses_by_direction_mₑ": {"at 7° from the normal to the ab plane": 1.9, "along b": 6.3, "at 7° from a": 12}, "hole_density_of_states_mass_mₑ": 8.6, "effective_density_of_valence_states_at_300_K_per_cm3": 6.3e+20, "valence_top_at": "near k = (0.51, 0.07, 0.36)", "distance_to_the_next_valence_band_eV": 0.0}, "structure": {"cell": {"a": 9.205, "b": 15.996, "c": 7.183, "beta": 91.61}, "sites": [["Na", "4a", 0, 0.0338, 0], ["Na", "4a", 0.0094, 0.359, 0.3321], ["Na", "4a", 0.2271, 0.4303, 0.8032], ["Na", "4a", 0.2873, 0.0707, 0.3471], ["Na", "4a", 0.3018, 0.2663, 0.497], ["Ca", "4a", 0.2063, 0.2359, 0.0047], ["Ta", "4a", 0.0067, 0.1661, 0.6107], ["P", "4a", 0.0007, 0.3073, 0.7211], ["P", "4a", 0.01, 0.1711, 0.2793], ["P", "4a", 0.2165, 0.0981, 0.7355], ["P", "4a", 0.2878, 0.401, 0.1976]], "relaxed_in": "r²SCAN", "starting_structure": "a guess, made by putting other elements into another crystal's structure, and relaxing or resizing it with learned potentials"}, "ground_state": {"method": "r²SCAN", "program": "dft", "energy_above_hull_meV_per_atom": 0, "magnetic_order": "none"}, "run_times": {"this_property": ["r²SCAN single point with band energies, 6 runs (22 atoms, 24 k-points): from 34 s (bands at 106 k-points) to 2.4 min (bands at 320 k-points) on 16 vCPUs, summing to 7.0 min.", "r²SCAN single point with band energies (22 atoms, 24 k-points, bands at 1 k-point): 10 s on 4 vCPUs (AMD EPYC).", "BoltzTraP2, band interpolation and Boltzmann transport (22 atoms, 8 bands, 646 irreducible k-points): 18 s on 4 vCPUs (Intel Xeon).", "Together these used 1.9 vCPU-hours."]}}